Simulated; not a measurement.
{"material": "P2₁/c As₂Se₃(010) on Fm-3m Ar(110)", "family": "junctions of semiconductors and insulators", "design": {"substrate": "Ar", "film": "As2Se3", "fit": 1}, "method": "One abrupt interface between two stoichiometric slabs in vacuum, at 0 K, with the film strained to the substrate. Indices are on the axes of each space group's standard setting. Each crystal was relaxed beforehand in r²SCAN+rVV10 in VASP. The learned potential PET-MAD ranked its faces and endings, and with D3 chose the arrangement, and but for magnetic metals and some other magnets set the film's thinning and inner displacements and each slab's far face, which DFT holds as they are. r²SCAN+rVV10 in our DFT code (PAW, 480 eV, dipole correction) relaxed up to 6 Å on each side of the interface, and the same atoms of each slab alone, for up to three pairs of endings. The values are those of the pair with the highest work of separation less the cost of its two cuts, which is the potential's less what the bare slabs gain in DFT. Band edges are those of the unstrained bulk crystals in HSE06, plus any spin–orbit shift from r²SCAN in VASP, lined up by the atoms' potentials in each slab's middle, and followed to the interface along any field there.", "check_against_measurements": {"summary": "The valence offsets were compared with published measurements on 103 pairs, whatever face was measured, and the conduction offsets on 40, many of them derived from measured gaps. They were 0.91 and 0.93 eV off (root mean square). Half of the valence offsets were within 0.38 eV, but 19 missed by over 1 eV, and the worst by 3.9 eV. Sorted afterwards, those with a face that is said to be made neutral by a partly filled plane, or with a warning of a field, did no better than predicting no change, and those with a gap of over 6 eV were about 1.2 eV off. The work and the dipole are unchecked. About a fifth of the library was added after this comparison: most of its magnets, ordered alloys and semimetals, every crystal of over 24 atoms, and those with Pr, Nd or a noble gas.", "properties": {"valence offset": {"bar": "missed, with a mean error in a change of 0.92 eV, against a bar of 0.35 and 1.76 for predicting no change", "least_change_taken_as_resolved": "0.95 eV"}, "conduction offset": {"bar": "missed, with a mean error in a change of 0.70 eV, against a bar of 0.35 and 1.42 for predicting no change", "least_change_taken_as_resolved": "0.95 eV"}}}, "known_limit": "Our DFT code often warns that a k-mesh, which is shifted off Γ, lacks the crystal's symmetry. For 107 bulk crystals with that warning, the HSE06 gaps were within 0.1 eV of VASP's. Its effect on the slabs is untested.", "warnings": ["Nothing tests how far the two crystals would react in time, or whether this interface could be grown. Other faces, endings or oxygen contents can give very different values."], "caution": "Some of these results are doubtful; see the notes after them.", "substrate": {"formula": "Ar", "space_group": "Fm-3m", "lattice_lengths_A": [5.176, 5.176, 5.176], "face": "(110)", "cells_in_the_ending": 1, "outer_planes_before_relaxing": "Ar, Ar at 1.8 Å", "hse06_gap_eV": 10.41, "r2scan_rvv10_gap_without_spin_orbit_coupling_eV": 9.53, "spin_orbit_coupling_included": false, "bare_ionisation_energy_eV": 10.89, "bare_electron_affinity_eV": 0.48}, "film": {"formula": "As2Se3", "space_group": "P2_1/c", "lattice_lengths_A": [4.306, 9.982, 12.828], "face": "(010)", "cells_in_the_ending": 1, "outer_planes_before_relaxing": "Se₂, As₂Se at 1.0 Å, As₂Se at 2.2 Å, Se₂ at 3.0 Å", "on_the_relaxed_bare_face": "each element's outermost atom lies at a depth of 0.0 Å for Se and 0.8 Å for As", "note": "The lattice lengths are the unstrained crystal's, and the bare levels the strained film's.", "hse06_gap_eV": 1.96, "r2scan_rvv10_gap_without_spin_orbit_coupling_eV": 1.47, "spin_orbit_coupling_included": true, "bare_ionisation_energy_eV": 5.62, "bare_electron_affinity_eV": 3.66}, "fit": "3 cells of As₂Se₃(010) on 8 of Ar(110), with [100] along [1-1-2], in 151.6 Å² and 230 atoms; the film is strained by −1.1% and −2.1% in the plane and +1.1% along its normal", "values": {"valence_offset_eV": 5.36, "conduction_offset_eV": -3.08, "work_of_separation_J_per_m2": 0.13, "shortest_distance_across_A": 3.54, "interface_dipole_eV": 0.09, "alignment": "straddling (type I), with the lower conduction edge in As₂Se₃ and the higher valence edge in As₂Se₃"}, "standard_errors": {}, "definitions": {"valence_offset_eV": "The film's valence edge less the substrate's.", "conduction_offset_eV": "The film's conduction edge less the substrate's.", "work_of_separation_J_per_m2": "The energy to part the interface into two relaxed slabs, with the film still strained.", "shortest_distance_across_A": "The shortest distance between an atom of the substrate and one of the film.", "interface_dipole_eV": "How far joining raises the film's levels against the substrate's, from where a common vacuum level puts them."}, "search": ["the learned potential PET-MAD, with D3's dispersion, relaxed 32 placings, and has a work of separation of 0.09 J/m² for this one", "As₂Se₃ ends, before relaxing and in one cell of its face, in Se₂, As₂Se at 1.0 Å, As₂Se at 2.2 Å, Se₂ at 3.0 Å"], "other_endings": [], "bonding": "shortest distance across 3.54 Å (Se–Ar, the film's atom first); contacts within 1.17 times their covalent radii and 0.7 Å of both atoms' shortest: none", "structure": {"cell_A": [[7.321, 10.353, 0.0], [-7.321, 10.353, 0.0], [0.0, 0.0, 57.6]], "symbols": "Ar Ar Ar Ar Ar Ar Ar Ar Ar Ar Ar Ar Ar Ar Ar Ar Ar Ar Ar Ar Ar Ar Ar Ar Ar Ar Ar Ar Ar Ar Ar Ar Ar Ar Ar Ar Ar Ar Ar Ar Ar Ar Ar Ar Ar Ar Ar Ar Ar Ar Ar Ar Ar Ar Ar Ar Ar Ar Ar Ar Ar Ar Ar Ar Ar Ar Ar Ar Ar Ar Ar Ar Ar Ar Ar Ar Ar Ar Ar Ar Se Se As As Se Se As As Se Se Se Se As As Se Se As As Se Se Se Se As As Se Se As As Se Se Se Se As As Se Se As As Se Se Se Se As As Se Se As As Se Se Se Se As As Se Se As As Se Se Se Se As As Se Se As As Se Se Se Se As As Se Se As As Se Se Se Se As As Se Se As As Se Se Se Se As As Se Se As As Se Se Se Se As As Se Se As As Se Se Se Se As As Se Se As As Se Se Se Se As As Se Se As As Se Se Se Se As As Se Se As As Se Se Se Se As As Se Se As As Se Se", "substrate_atoms": 80, "positions_from_the_learned_potential_A": [[-1.85, 7.76, 6.96], [3.65, 15.52, 8.89], [-1.84, 7.76, 10.8], [-3.66, 5.18, 12.8], [-1.83, 7.76, 14.63], [-3.66, 5.18, 16.46], [-1.83, 7.76, 18.29], [3.45, 14.44, 21.14], [-1.51, 6.81, 21.56], [-3.16, 5.68, 24.39], [-1.85, 12.94, 6.96], [-3.67, 10.34, 8.89], [-1.84, 12.94, 10.8], [-3.66, 10.35, 12.8], [-1.83, 12.94, 14.63], [-3.66, 10.35, 16.46], [-1.83, 12.94, 18.29], [-3.78, 10.62, 20.65], [-1.58, 12.92, 22.3], [-3.92, 9.25, 25.09], [1.81, 2.59, 6.96], [7.31, 10.34, 8.89], [1.82, 2.58, 10.8], [0.0, 0.0, 12.8], [1.83, 2.59, 14.63], [0.0, 0.0, 16.46], [1.83, 2.59, 18.29], [7.23, 10.37, 20.3], [-4.91, 12.46, 23.78], [0.04, 19.87, 23.91], [1.81, 7.76, 6.96], [-0.01, 5.17, 8.89], [1.82, 7.76, 10.8], [0.0, 5.18, 12.8], [1.83, 7.76, 14.63], [0.0, 5.18, 16.46], [1.83, 7.76, 18.29], [0.08, 3.55, 21.34], [1.83, 7.78, 21.88], [0.57, 5.6, 24.42], [1.81, 12.94, 6.96], [-0.01, 10.34, 8.89], [1.82, 12.94, 10.8], [0.0, 10.35, 12.8], [1.83, 12.94, 14.63], [0.0, 10.35, 16.46], [1.83, 12.94, 18.29], [0.07, 10.48, 20.24], [1.59, 12.92, 23.9], [-0.61, 9.69, 23.81], [1.81, 18.11, 6.96], [-0.01, 15.52, 8.89], [1.82, 18.11, 10.8], [0.0, 15.53, 12.8], [-5.49, 7.76, 14.63], [0.0, 15.53, 16.46], [-5.49, 7.76, 18.29], [0.04, 15.45, 20.31], [-5.08, 7.53, 21.92], [0.64, 16.3, 24.92], [5.47, 7.76, 6.96], [3.65, 5.17, 8.89], [5.48, 7.76, 10.8], [3.66, 5.18, 12.8], [5.49, 7.76, 14.63], [3.66, 5.18, 16.46], [5.49, 7.76, 18.29], [3.4, 4.83, 20.52], [5.37, 7.7, 21.79], [-2.91, 15.63, 24.09], [5.47, 12.94, 6.96], [3.65, 10.34, 8.89], [5.48, 12.94, 10.8], [3.66, 10.35, 12.8], [5.49, 12.94, 14.63], [3.66, 10.35, 16.46], [5.49, 12.94, 18.29], [3.67, 10.89, 21.08], [5.35, 12.6, 24.12], [3.26, 9.64, 24.51], [1.49, 12.76, 50.64], [-2.87, 15.82, 50.45], [1.96, 10.55, 49.76], [2.2, 5.17, 49.59], [0.44, 15.95, 49.56], [1.66, 7.33, 48.58], [0.97, 13.79, 48.54], [-1.67, 15.71, 48.38], [3.22, 14.09, 47.7], [5.14, 7.57, 47.49], [-1.49, 12.74, 45.61], [0.44, 6.2, 45.31], [-2.01, 14.94, 44.73], [2.68, 6.52, 44.49], [2.0, 12.98, 44.51], [-4.11, 14.71, 43.48], [1.46, 15.14, 43.49], [1.65, 9.77, 43.26], [-0.78, 14.82, 42.68], [2.16, 7.56, 42.37], [1.52, 12.86, 40.57], [-2.86, 15.96, 40.27], [2.03, 10.66, 39.67], [2.22, 5.29, 39.43], [0.45, 16.08, 39.46], [1.68, 7.45, 38.42], [1.0, 13.91, 38.46], [-1.64, 15.84, 38.22], [3.24, 14.24, 37.63], [5.18, 7.69, 37.32], [-1.49, 12.74, 35.52], [0.44, 6.2, 35.22], [-2.01, 14.94, 34.64], [2.68, 6.52, 34.39], [2.0, 12.98, 34.42], [-4.11, 14.71, 33.39], [1.46, 15.14, 33.4], [1.65, 9.77, 33.17], [-0.78, 14.82, 32.58], [2.16, 7.56, 32.28], [1.44, 12.73, 30.39], [-2.89, 15.78, 30.19], [1.97, 10.51, 29.53], [2.17, 5.14, 29.39], [0.42, 15.93, 29.26], [1.65, 7.29, 28.36], [0.95, 13.76, 28.27], [-1.73, 15.69, 28.11], [3.21, 14.03, 27.45], [5.1, 7.57, 27.27], [-0.95, 9.31, 50.64], [-5.31, 12.37, 50.45], [-0.48, 7.09, 49.76], [-0.24, 1.72, 49.59], [-2.0, 12.5, 49.56], [-0.78, 3.87, 48.58], [-1.47, 10.34, 48.54], [-4.11, 12.26, 48.38], [0.78, 10.64, 47.7], [2.7, 4.12, 47.49], [-3.93, 9.29, 45.61], [5.32, 13.1, 45.31], [-4.45, 11.49, 44.73], [0.24, 3.07, 44.49], [-0.44, 9.53, 44.51], [-6.55, 11.26, 43.48], [-0.98, 11.69, 43.49], [-0.79, 6.32, 43.26], [-3.22, 11.37, 42.68], [-0.28, 4.11, 42.37], [-0.92, 9.41, 40.57], [-5.3, 12.51, 40.27], [-0.41, 7.21, 39.67], [-0.22, 1.84, 39.43], [-1.99, 12.62, 39.46], [-0.76, 4.0, 38.42], [-1.44, 10.46, 38.46], [-4.08, 12.39, 38.22], [0.8, 10.79, 37.63], [2.74, 4.24, 37.32], [-3.93, 9.29, 35.52], [5.32, 13.1, 35.22], [-4.45, 11.49, 34.64], [0.24, 3.07, 34.39], [-0.44, 9.53, 34.42], [-6.55, 11.26, 33.39], [-0.98, 11.69, 33.4], [-0.79, 6.32, 33.17], [-3.22, 11.37, 32.58], [-0.28, 4.11, 32.28], [-0.99, 9.28, 30.39], [-5.33, 12.33, 30.2], [-0.47, 7.06, 29.54], [-0.27, 1.69, 29.39], [-2.01, 12.48, 29.28], [-0.81, 3.84, 28.35], [-1.48, 10.32, 28.28], [-4.16, 12.24, 28.12], [0.78, 10.61, 27.45], [2.66, 4.11, 27.28], [-3.39, 5.86, 50.64], [-0.43, 19.27, 50.45], [4.4, 14.0, 49.76], [4.64, 8.62, 49.59], [-4.44, 9.04, 49.56], [4.1, 10.78, 48.58], [-3.91, 6.89, 48.54], [0.77, 19.16, 48.38], [-1.66, 7.19, 47.7], [0.26, 0.67, 47.49], [0.95, 16.19, 45.61], [2.88, 9.65, 45.31], [0.43, 18.4, 44.73], [5.12, 9.97, 44.49], [-2.88, 6.08, 44.51], [-1.67, 18.16, 43.48], [-3.42, 8.24, 43.49], [4.09, 13.22, 43.26], [1.66, 18.27, 42.68], [4.6, 11.01, 42.37], [-3.36, 5.96, 40.57], [-0.42, 19.41, 40.27], [4.47, 14.11, 39.67], [4.67, 8.74, 39.43], [-4.43, 9.17, 39.46], [4.12, 10.9, 38.42], [-3.88, 7.01, 38.46], [0.8, 19.29, 38.22], [-1.64, 7.34, 37.63], [0.3, 0.79, 37.32], [0.95, 16.19, 35.52], [2.88, 9.65, 35.22], [0.43, 18.4, 34.64], [5.12, 9.97, 34.39], [-2.88, 6.08, 34.42], [-1.67, 18.16, 33.39], [-3.42, 8.24, 33.4], [4.09, 13.22, 33.17], [1.66, 18.27, 32.58], [4.6, 11.01, 32.28], [-3.44, 5.83, 30.38], [-0.44, 19.23, 30.19], [4.4, 13.96, 29.53], [4.61, 8.59, 29.38], [-4.45, 9.02, 29.26], [4.09, 10.75, 28.37], [-3.92, 6.86, 28.26], [0.72, 19.15, 28.1], [-1.64, 7.15, 27.46], [0.21, 0.67, 27.28]], "relaxed_positions_A": [[-1.85, 7.76, 6.96], [3.65, 15.52, 8.89], [-1.84, 7.76, 10.8], [-3.66, 5.18, 12.8], [-1.83, 7.76, 14.63], [-3.66, 5.18, 16.46], [-1.83, 7.76, 18.29], [3.53, 14.49, 21.15], [-1.52, 6.95, 21.62], [-3.2, 5.68, 24.41], [-1.85, 12.94, 6.96], [-3.67, 10.34, 8.89], [-1.84, 12.94, 10.8], [-3.66, 10.35, 12.8], [-1.83, 12.94, 14.63], [-3.66, 10.35, 16.46], [-1.83, 12.94, 18.29], [-3.7, 10.55, 20.58], [-1.56, 12.92, 22.34], [-3.99, 9.21, 25.2], [1.81, 2.59, 6.96], [7.31, 10.34, 8.89], [1.82, 2.58, 10.8], [0.0, 0.0, 12.8], [1.83, 2.59, 14.63], [0.0, 0.0, 16.46], [1.83, 2.59, 18.29], [7.29, 10.38, 20.29], [-4.98, 12.52, 23.88], [-0.03, 19.9, 24.03], [1.81, 7.76, 6.96], [-0.01, 5.17, 8.89], [1.82, 7.76, 10.8], [0.0, 5.18, 12.8], [1.83, 7.76, 14.63], [0.0, 5.18, 16.46], [1.83, 7.76, 18.29], [0.05, 3.6, 21.33], [1.88, 7.73, 21.91], [0.51, 5.56, 24.47], [1.81, 12.94, 6.96], [-0.01, 10.34, 8.89], [1.82, 12.94, 10.8], [0.0, 10.35, 12.8], [1.83, 12.94, 14.63], [0.0, 10.35, 16.46], [1.83, 12.94, 18.29], [0.05, 10.39, 20.25], [1.67, 12.89, 24.02], [-0.55, 9.64, 23.96], [1.81, 18.11, 6.96], [-0.01, 15.52, 8.89], [1.82, 18.11, 10.8], [0.0, 15.53, 12.8], [-5.49, 7.76, 14.63], [0.0, 15.53, 16.46], [-5.49, 7.76, 18.29], [0.04, 15.45, 20.25], [-5.17, 7.53, 21.96], [0.61, 16.32, 25.06], [5.47, 7.76, 6.96], [3.65, 5.17, 8.89], [5.48, 7.76, 10.8], [3.66, 5.18, 12.8], [5.49, 7.76, 14.63], [3.66, 5.18, 16.46], [5.49, 7.76, 18.29], [3.52, 4.85, 20.49], [5.43, 7.7, 21.81], [-3.0, 15.71, 24.17], [5.47, 12.94, 6.96], [3.65, 10.34, 8.89], [5.48, 12.94, 10.8], [3.66, 10.35, 12.8], [5.49, 12.94, 14.63], [3.66, 10.35, 16.46], [5.49, 12.94, 18.29], [3.69, 10.87, 21.0], [5.41, 12.66, 24.17], [3.34, 9.62, 24.53], [1.49, 12.62, 50.54], [-2.87, 15.68, 50.35], [1.97, 10.4, 49.67], [2.2, 5.03, 49.5], [0.44, 15.81, 49.47], [1.67, 7.18, 48.49], [0.97, 13.65, 48.45], [-1.67, 15.57, 48.29], [3.22, 13.95, 47.6], [5.14, 7.43, 47.4], [-1.49, 12.6, 45.52], [0.44, 6.06, 45.22], [-2.01, 14.8, 44.63], [2.68, 6.38, 44.39], [2.0, 12.84, 44.42], [-4.1, 14.57, 43.39], [1.46, 15.0, 43.4], [1.65, 9.63, 43.17], [-0.78, 14.68, 42.58], [2.17, 7.42, 42.28], [1.52, 12.72, 40.48], [-2.86, 15.82, 40.18], [2.03, 10.52, 39.58], [2.23, 5.15, 39.34], [0.46, 15.93, 39.37], [1.68, 7.31, 38.33], [1.0, 13.77, 38.37], [-1.64, 15.7, 38.12], [3.24, 14.1, 37.53], [5.18, 7.55, 37.22], [-1.49, 12.6, 35.42], [0.44, 6.06, 35.13], [-2.01, 14.8, 34.54], [2.68, 6.38, 34.3], [2.0, 12.84, 34.32], [-4.1, 14.57, 33.3], [1.46, 15.0, 33.31], [1.65, 9.63, 33.07], [-0.78, 14.68, 32.49], [2.17, 7.42, 32.18], [1.42, 12.74, 30.32], [-2.87, 15.78, 30.11], [1.98, 10.51, 29.47], [2.18, 5.14, 29.35], [0.42, 15.92, 29.23], [1.64, 7.27, 28.28], [0.96, 13.78, 28.21], [-1.72, 15.71, 28.02], [3.23, 14.02, 27.4], [5.08, 7.58, 27.21], [-0.95, 9.17, 50.54], [-5.31, 12.23, 50.35], [-0.47, 6.95, 49.67], [-0.24, 1.58, 49.5], [-2.0, 12.35, 49.47], [-0.77, 3.73, 48.49], [-1.47, 10.2, 48.45], [-4.11, 12.12, 48.29], [0.78, 10.5, 47.6], [2.7, 3.98, 47.4], [-3.93, 9.15, 45.52], [5.32, 12.96, 45.22], [-4.45, 11.35, 44.63], [0.24, 2.93, 44.39], [-0.44, 9.39, 44.42], [-6.54, 11.12, 43.39], [-0.98, 11.55, 43.4], [-0.79, 6.18, 43.17], [-3.22, 11.23, 42.58], [-0.27, 3.97, 42.28], [-0.92, 9.27, 40.48], [-5.3, 12.37, 40.18], [-0.41, 7.07, 39.58], [-0.21, 1.7, 39.34], [-1.98, 12.48, 39.37], [-0.76, 3.85, 38.33], [-1.44, 10.32, 38.37], [-4.08, 12.25, 38.12], [0.8, 10.65, 37.53], [2.74, 4.1, 37.22], [-3.93, 9.15, 35.42], [5.32, 12.96, 35.13], [-4.45, 11.35, 34.54], [0.24, 2.93, 34.3], [-0.44, 9.39, 34.32], [-6.54, 11.12, 33.3], [-0.98, 11.55, 33.31], [-0.79, 6.18, 33.07], [-3.22, 11.23, 32.49], [-0.27, 3.97, 32.18], [-1.01, 9.29, 30.33], [-5.32, 12.32, 30.12], [-0.46, 7.06, 29.48], [-0.27, 1.7, 29.35], [-2.02, 12.47, 29.25], [-0.8, 3.83, 28.28], [-1.47, 10.33, 28.22], [-4.15, 12.26, 28.04], [0.8, 10.58, 27.4], [2.63, 4.12, 27.23], [-3.39, 5.72, 50.54], [-0.43, 19.13, 50.35], [4.41, 13.86, 49.67], [4.64, 8.48, 49.5], [-4.44, 8.9, 49.47], [4.11, 10.64, 48.49], [-3.91, 6.75, 48.45], [0.77, 19.02, 48.29], [-1.66, 7.05, 47.6], [0.26, 0.53, 47.4], [0.95, 16.05, 45.52], [2.88, 9.51, 45.22], [0.43, 18.25, 44.63], [5.12, 9.83, 44.39], [-2.88, 5.94, 44.42], [-1.66, 18.02, 43.39], [-3.42, 8.1, 43.4], [4.09, 13.08, 43.17], [1.66, 18.13, 42.58], [4.61, 10.87, 42.28], [-3.36, 5.82, 40.48], [-0.42, 19.27, 40.18], [4.47, 13.97, 39.58], [4.67, 8.6, 39.34], [-4.42, 9.03, 39.37], [4.12, 10.76, 38.33], [-3.88, 6.87, 38.37], [0.8, 19.15, 38.12], [-1.64, 7.2, 37.53], [0.3, 0.65, 37.22], [0.95, 16.05, 35.42], [2.88, 9.51, 35.13], [0.43, 18.25, 34.54], [5.12, 9.83, 34.3], [-2.88, 5.94, 34.32], [-1.66, 18.02, 33.3], [-3.42, 8.1, 33.31], [4.09, 13.08, 33.07], [1.66, 18.13, 32.49], [4.61, 10.87, 32.18], [-3.46, 5.84, 30.32], [-0.43, 19.23, 30.1], [4.41, 13.96, 29.48], [4.62, 8.6, 29.33], [-4.46, 9.02, 29.23], [4.09, 10.74, 28.28], [-3.91, 6.88, 28.2], [0.73, 19.17, 28.02], [-1.63, 7.14, 27.4], [0.2, 0.69, 27.23]], "largest_force_eV_per_A": 0.025}, "notes_on_the_results": {"warnings": ["The joined cell has rearranged, moving an atom of Ar in Ar by 2.2 Å, and another search could end elsewhere.", "Alone, the slab of Ar has rearranged, moving an atom of Ar by 1.6 Å. Its bare levels are that slab's, and the work is measured against it."]}, "run_times": ["structure search with the learned potential PET-MAD and D3 (230 atoms): 730 s on 16 vCPUs (AMD EPYC).", "r²SCAN+rVV10 potentials and edges of a bulk crystal in our DFT code, 2 runs (1 to 20 atoms): 7 to 9 s each on 16 vCPUs (AMD EPYC, Intel Xeon).", "HSE06 band edges of a bulk crystal in our DFT code, 2 runs (1 to 20 atoms): 5 to 35 s each on 16 vCPUs (AMD EPYC).", "r²SCAN+rVV10 relaxation of a slab in our DFT code, 3 runs (80 to 230 atoms): 73 to 1,574 s each on 16 vCPUs (Intel Xeon).", "r²SCAN+rVV10 single point of a slab in our DFT code, 3 runs (80 to 230 atoms): 64 to 624 s each on 16 vCPUs (Intel Xeon)."]}